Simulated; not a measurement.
{"reaction": "Pt(CH3)Cp(OH)2 + H2O → PtCp(OH)3 + CH4", "what": "Protolysis in the gas: the OH of H2O takes the place of CH3 on Pt, and that leaves with its H.", "abbreviations": {"Cp": "cyclopentadienyl, C5H5"}, "about": "One reaction of two uncharged molecules in the gas. The first is a precursor for atomic layer or chemical vapour deposition, a fragment of one or the product of its earlier exchanges, and the other a co-reactant, etchant, by-product or radical that it may meet. Such reactions run where doses overlap, and are only analogues of those on a surface. The reaction was listed by rule, so the same pair may react faster in another way, and its molecules may never have been made. Each is taken as a monomer, though some, such as BH3 and many of Al's, dimerise. Formulas show which atoms are joined, and no multiple bonds.", "method": {"program": "PySCF 2.15.1, in Gaussian basis sets with density fitting. Elements beyond Kr have scalar-relativistic core potentials, and lighter ones no relativity.", "search": "The learned potential OrbMol-v2 searched each molecule's shapes, conformers and spins. It sought the path from random guesses with the bonds half made, and by drawing the free molecules together, and followed each saddle down on both sides. Isomers of one complex are taken to interconvert freely.", "structures": "The lowest few forms of each molecule and the lowest path's saddles were relaxed in ωB97X-D3(BJ), in def2-TZVP with def2-SVP on C and H. So were that path's intermediates, and the reactants' complex and the deepest one where the potential binds them by over 34 kJ/mol, in one whole spin. That functional also gave the harmonic vibrations (by finite differences), the dipoles, the Mayer bond orders and the Hirshfeld charges, whose free atoms are spherical, spin-restricted Hartree–Fock ones.", "energies": "Single points on those structures in def2-TZVPD, with no counterpoise correction. ωB97M-V is the main method, and each molecule has the spin that is lowest in it. Open shells are unrestricted, and so is a singlet saddle, pair's complex or molecule with a partly filled d shell, where ωB97X-D3(BJ) finds that lower. Those states were tested for stability only in that functional, from which the others start. The d⁰ molecules of Cr, Ru and Os were tested too, unless a doubt says otherwise, but are taken as open shells only where all four functionals prefer that by 8 kJ/mol or more, since exact exchange favours it. Other singlet molecules are restricted and untested. r²SCAN has no exact exchange, and usually puts barriers too low. Spin–orbit coupling is left out, but for the levels of free O, OH and halogen atoms, which are from separate first-order PBE0 runs in our DFT code.", "CCSD(T)": "On restricted Hartree–Fock orbitals with a frozen core, in def2-TZVPP, plus MP2's change on going to def2-QZVPP. It isn't extrapolated to a complete basis. Transition metals' outer s and p shells, and the d shells of Ga to Br and In to I, are correlated in these valence bases with no counterpoise correction, which overbinds their saddles and complexes (by up to 26 kJ/mol, or 39%, in a few tests in MP2).", "thermal_terms": "Ideal gases at 1 bar, of rigid rotors with unscaled harmonic vibrations, each in one conformer. The entropy of modes under about 100 cm⁻¹ is damped by Grimme's formula. All the methods share these terms.", "rates": "Transition-state theory from the free reactants over each saddle, with Eckart's tunnelling. That is in series with their meeting, as hard spheres 5 Å across, and with the products' parting, by detailed balance with such a meeting (or for a single product, with its falling apart at kT/h). They're forward rates, in the limit of high pressure, with any complex in a steady state. An error of 10 kJ/mol changes one eightfold at 300 °C. The shared entropies' error can be tenfold too, and isn't in the spread."}, "known_errors": ["Against measurements on small molecules, ωB97M-V missed three of our five marks. Its reaction enthalpies are off by 7 kJ/mol on average (8%) in 27 cases with no transition metal, which passed, and by 20 (24%) in 14 with one, which missed. Its 16 rates of abstraction are off threefold on average, which passed. Its 12 other rates are off twentyfold, and their changes between like cases by 106%, which missed. The worst are its only two of transition metals: Ti(NMe2)4 with NH3 is ten million times too slow, for no known reason, and Fe(CO)4 with H2, which changes spin, 20,000 times too fast. Its 20 activation energies are off by 7 kJ/mol (42%), which missed. In that order CCSD(T), which lacks that Ti case, is off by 6%, 16%, elevenfold, eightfold and 21%. Four more cases have no calculated rate. Nearly all the rates are of silanes and germanes, and none is of Mo, W, Ru, Rh or Ir, nor of an exchange between centres, a silylation, an addition to an oxo or a transfer of O.", "In 47 random cases with a rate, most of them small, a separate search from other random starts gave one over ten times higher in 1 (2%), by 300,000 times, and over ten times lower in 2.", "DFT refines only the potential's lowest saddle for a stage, unless that fails. "], "molecules": {"Pt(CH3)Cp(OH)2": {"spin": "singlet", "reacting_bonds": ["Pt–C 2.04 Å, order 0.93"], "charges_e": ["Pt +0.59"], "dipole_D": 4.71, "symmetry_number": 1}, "H2O": {"spin": "singlet", "reacting_bonds": ["H–O 0.96 Å, order 1.00"], "dipole_D": 2.05, "symmetry_number": 2}, "PtCp(OH)3": {"spin": "singlet", "other_spins_over_it_kJ_mol": {"triplet": {"ωB97M-V": 43.9, "PBE0-D3(BJ)": 24.2, "r²SCAN-D4": 2.7}}, "reacting_bonds": ["Pt–O 1.97 Å, order 0.83"], "charges_e": ["Pt +0.65"], "dipole_D": 5.32, "symmetry_number": 1}, "CH4": {"spin": "singlet", "reacting_bonds": ["H–C 1.10 Å, order 1.00"], "dipole_D": 0.0, "symmetry_number": 12}}, "reaction_enthalpy_at_298_K_kJ_mol": {"ωB97M-V": 30.6, "PW6B95-D3(BJ)": 22.8, "PBE0-D3(BJ)": 27.9, "r²SCAN-D4": 13.3, "CCSD(T)": 32.4, "range": "19.1 kJ/mol, 75% of their mean size", "signs": "agree"}, "of_which_zero_point_kJ_mol": 3.7, "reaction_entropy_at_298_K_J_mol_K": -19.4, "ωB97M-V_reaction_free_energy_at_1_bar_kJ_mol": {"100 °C": 37.7, "200 °C": 39.4, "300 °C": 41.3, "400 °C": 43.2}, "paths": [{"whole_spin": "singlet", "tries": 200, "path": "The lowest found. A lower one may exist.", "stages": [{"saddle_between": "the reactants' complex and the products' complex, by descents on the potential, whose saddle is like this one", "imaginary_mode_cm-1": "1280i", "enthalpy_over_the_free_reactants_at_298_K_kJ_mol": {"ωB97M-V": 195.9, "PW6B95-D3(BJ)": 193.5, "PBE0-D3(BJ)": 183.8, "r²SCAN-D4": 162.6, "range": "33.3 kJ/mol, 18% of their mean size", "signs": "agree"}, "of_which_zero_point_kJ_mol": -1.5, "entropy_at_298_K_J_mol_K": -166.5, "parting": ["Pt–C 2.29 Å, order 0.47", "H–O 1.33 Å, order 0.40"], "forming": ["Pt–O 2.10 Å, order 0.56", "H–C 1.33 Å, order 0.52"], "charge_on_the_first_reactants_atoms_e": 0.09, "structure_Å": "Pt 0.00 0.00 0.00; C -0.12 0.84 -2.13; H 0.58 0.57 -2.93; H -1.13 1.07 -2.52; H 0.26 1.74 -1.64; C 1.38 -2.53 0.48; H 1.51 -3.43 -0.13; C 0.52 -2.37 1.52; H -0.16 -3.11 1.92; C 0.55 -0.94 1.90; H 0.09 -0.52 2.80; C 1.70 -0.35 1.25; H 2.14 0.62 1.47; C 2.01 -1.22 0.19; H 2.78 -1.04 -0.56; O -1.92 0.49 -0.01; H -2.26 0.30 0.87; O 0.30 1.77 0.82; H -0.58 2.17 0.72; O -0.49 -1.62 -1.23; H -1.44 -1.72 -1.10; H -0.37 -0.44 -1.82"}], "lowest_complexes_found": [{"what": "the reactants' complex", "enthalpy_over_the_free_reactants_at_298_K_kJ_mol": {"ωB97M-V": -47.4, "PW6B95-D3(BJ)": -44.3, "PBE0-D3(BJ)": -46.8, "r²SCAN-D4": -46.0, "range": "3.1 kJ/mol, 7% of their mean size", "signs": "agree"}, "entropy_at_298_K_J_mol_K": -136.3, "parting": ["Pt–C 2.04 Å, order 0.92", "H–O 0.99 Å, order 0.96"], "forming": ["Pt–O 3.65 Å, order 0.03", "H–C 4.09 Å, order 0.00"], "charge_on_the_first_reactants_atoms_e": 0.09}]}], "rates": {"°C": [100, 200, 300, 400], "log10_rate_constant_cm3_per_molecule_and_s": {"ωB97M-V": [-41.9, -36.1, -32.3, -29.5], "PW6B95-D3(BJ)": [-41.6, -35.9, -32.1, -29.3], "PBE0-D3(BJ)": [-40.2, -34.8, -31.2, -28.6], "r²SCAN-D4": [-37.3, -32.5, -29.2, -26.9], "range": [4.6, 3.6, 3.1, 2.6]}, "ωB97M-V_log10_chance_per_collision": [-32.7, -26.9, -23.1, -20.4], "ωB97M-V_limited_at_300_°C_by": "a saddle", "ωB97M-V_tunnelling_factor_at_the_highest_saddle": [3.6, 2.1, 1.6, 1.4]}, "run_times": ["search over shapes, conformers and spins, with the learned potential OrbMol-v2, 4 runs (3 to 19 atoms): 9 to 136 s each on 4 vCPUs (Intel Xeon).", "ωB97X-D3(BJ) relaxations and vibrations, and single points in four functionals, in PySCF, 2 runs (17 to 19 atoms): 4,161 to 5,689 s each on 8 vCPUs (Intel Xeon).", "ωB97X-D3(BJ) relaxations and vibrations, and single points in four functionals, in PySCF, 2 runs (3 to 5 atoms): 15 to 18 s each on 4 vCPUs (AMD EPYC).", "search for a reaction's path, with the learned potential OrbMol-v2, 2 runs (22 atoms): 549 to 1,211 s each on 16 vCPUs (AMD EPYC, Intel Xeon).", "ωB97X-D3(BJ) saddle search and vibrations, and single points in four functionals, in PySCF (22 atoms): 3,269 s on 8 vCPUs (AMD EPYC).", "ωB97X-D3(BJ) relaxation of a complex, its vibrations, and single points in four functionals, in PySCF (22 atoms): 2,612 s on 8 vCPUs (AMD EPYC).", "CCSD(T) in a triple-zeta basis, and MP2 in that and a quadruple-zeta one, in PySCF, 2 runs (17 to 19 atoms): 7,314 to 7,481 s each on 32 vCPUs (AMD EPYC).", "CCSD(T) in a triple-zeta basis, and MP2 in that and a quadruple-zeta one, in PySCF, 2 runs (3 to 5 atoms): 5 to 7 s each on 4 vCPUs (AMD EPYC)."]}